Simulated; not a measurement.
{"property": "local vibrational modes of a defect", "host": "β-Ga₂O₃", "formula": "Ga2O3", "defect": "C on a site of O paired with Ti on a site of Ga", "symbol": "C_O–Ti_Ga", "charge": "-1", "space_group_of_the_host": "C2/m", "series": ["Local modes of C on a site of O paired with another defect, in β-Ga₂O₃", "Local modes of C_O–Ti_Ga in β-Ga₂O₃, by charge", "Local modes of C_O–Ti_Ga(-1) across hosts"], "method": "Every value is calculated by DFT, and not measured, in the plane-wave PAW program VASP 6.6.1, and is in the meta-GGA r²SCAN unless it's under another method's name. The cell has 80 sites, on the lattice of r²SCAN in our DFT code, with one mean-value k-point, a cutoff of 500 eV and the PAW files C_GW_new, Ga_d_GW, O_GW_new and Ti_sv_GW. Its charge has a uniform background, and its forces no correction for that. Each run began with a rough one in PBEsol, from neutral atoms, whose mismatch in charge can set off a BRMIX warning there. The form and spin that it starts from were the lowest at this charge in HSE06, in a search of many sites, shapes and spins in our DFT code, on an earlier build, in which this charge is stable for some Fermi levels. That leaves out states whose carrier spreads into the host's bands. Such a search misses a lower form in about 4% of cases. r²SCAN relaxed that start, and moved the light atom (C#1) by ±0.02 Å along three axes. The other force constants began as the perfect supercell's in r²SCAN, with guessed springs for new bonds. Those that a local mode needs were then calculated, by further moves along it, until at least 95% of it lay along calculated moves. That analysis is by our own code. To compare methods, the screened hybrid HSE06 and the GGAs PBEsol and RPBE were each set to relax the defect in that cell, and to move it there along the highest of those modes, up to three (only the highest of a degenerate set), allowing for a small change in their shape. All keep that one lattice. Each method's own would change its values. There is no dispersion term, spin–orbit coupling, temperature or zero-point expansion of the lattice.", "lab_check": "For modes of heavier atoms, r²SCAN passed a check against 45 measured lines in semiconductors, with none in an oxide. It found no mode for one. Its harmonic values of the rest were 2.0% off on average and 9% at worst, and its changes between defects in one host were 8% off, with the right sign in 269 of the 270 that were over 3%. HSE06 was about 2% off, and PBEsol and RPBE 3 to 4% too low. Over both H and heavier atoms, 45 isotope shifts were 4.6% off. Most of the measured lines were read in abstracts, reviews and tables, and no mode in a gap of the host's bands was among them.", "known_error": "In 95 defects in oxides, nitrides and other crystals with wide gaps, a cell of about twice this size changed local modes by 0.5% on average and 2.6% at most, but for one that relaxed otherwise. A 2×2×2 k-mesh changed those of about 120 defects by 0.2% on average and 3% at most. Harder PAW files at 950 eV changed 115 defects' modes by 0.5% on average and 7% at most. Moving every atom changed three defects' by at most 0.2%. A mode near a band's edge can count as local in one cell and not in another, and one can be missed if it's weakly localised, above all in a gap, or if it lies mostly on a displaced neighbour. Under 1,000 cm⁻¹ HSE06's values, which come from its forces, are now and then rough. ", "definitions": "A local mode here lies outside the perfect crystal's phonon bands (over 1% above their top, or in a gap and 2.5% clear of them), and has at least 30% of its kinetic energy on the light atoms and their neighbours. The defect's other atoms may have modes of their own, which are given apart, and only where they were calculated and lie over 2% above the bands. The point group is that of the atoms within about 3 Å of the defect, to 0.05 Å. Modes that it makes degenerate are given as one, at their mean, since the cell's shape and its k-points can split them, and can lower the point group too. Wavenumbers are harmonic unless they're called anharmonic, and are for each element's commonest isotope. Whether a mode shows in infrared absorption or Raman scattering isn't calculated. A light atom's force constants and own wavenumbers are with every other atom held, along its three principal axes, and aren't lines of a spectrum. Its quartiles are those of the wavenumbers among which its kinetic energy along that axis is shared once all atoms move. Inside the host's bands these are rough, since they rest mostly on the perfect crystal's force constants, and are no sharp lines. A small v is a vacancy.", "structure_in_r²SCAN": {"shape": "One C lies on a 4-fold site of O, with 3 Ga at 1.87 to 2.00 Å and 1 Ti at 1.92 Å. One Ti lies on a 6-fold site of Ga, with 5 O at 1.90 to 2.20 Å and 1 C at 1.92 Å. Those two atoms are 1.92 Å apart.", "point_group": "C1", "atoms_Å": {"C#1": "0.000 0.000 0.000", "Ga#2": "1.334 0.037 -1.316", "Ti#3": "-0.207 -1.323 1.372", "Ga#4": "-1.794 0.049 -0.783", "Ga#5": "-0.143 1.527 1.289"}, "largest_force_left_eV/Å": 0.002}, "electrons_in_r²SCAN": {"net_spin_μB": 0, "least_gap_within_one_spin_at_the_k_point_eV": 2.71, "energies_of_other_net_spins_above_it_unrelaxed_eV": {"2 μB": 2.45}}, "top_of_the_host's_phonon_bands_in_r²SCAN": "809 cm⁻¹, from the force constants of a perfect cell of 170 sites. Those lack the long-range field of the longest longitudinal optical waves, which may lie higher, or in a gap. Without that field a gap among the optical bands can also close, and a mode in it then isn't listed.", "local_modes": [{"r²SCAN_wavenumber_cm⁻¹": 930, "degeneracy": 1, "lies": "15% above the host's phonon bands", "shares_of_its_kinetic_energy": {"C#1": 0.87, "Ga#2": 0.03, "Ti#3": 0.03}, "moves_for_a_longest_of_1": {"C#1": "-0.55 -0.23 0.80", "Ga#2": "0.05 0.00 -0.06", "Ti#3": "0.01 0.06 -0.06"}, "changes_of_bonds_with_those_moves": {"C#1–Ga#2": 1.03, "C#1–Ti#3": -0.88, "C#1–Ga#4": -0.19, "C#1–Ga#5": -0.39}, "isotopes_in_r²SCAN": [{"change": "¹³C in place of ¹²C at C#1", "wavenumber_cm⁻¹": 899, "shift_cm⁻¹": -31.6}], "by_method_cm⁻¹": {"r²SCAN": 930, "HSE06": 930, "PBEsol": 907, "RPBE": 932}, "methods'_range_as_%_of_their_mean": 2.7}], "light_atoms_in_r²SCAN": [{"atom": "C#1", "neighbours_Å": {"Ga#2": 1.874, "Ti#3": 1.917, "Ga#4": 1.958, "Ga#5": 2.003}, "principal_axes": [{"axis": "-0.57 -0.20 0.80", "force_constant_eV/Å²": 34.6, "own_wavenumber_cm⁻¹": 886, "quartiles_cm⁻¹": [930, 930, 930]}, {"axis": "-0.79 0.41 -0.46", "force_constant_eV/Å²": 19.9, "own_wavenumber_cm⁻¹": 671, "quartiles_cm⁻¹": [630, 690, 770]}, {"axis": "0.24 0.89 0.39", "force_constant_eV/Å²": 15.8, "own_wavenumber_cm⁻¹": 599, "quartiles_cm⁻¹": [560, 610, 670]}]}], "bonds_by_method_Å": {"C#1–Ga#2": {"r²SCAN": 1.874, "HSE06": 1.88, "PBEsol": 1.873, "RPBE": 1.867}}, "host_crystal": {"primitive_cell_Å": ["0.0000 3.0398 0.0000", "-1.3888 0.0000 5.6410", "6.1283 -1.5199 0.0022"], "supercell_matrices": {"80 sites": [[-1, 1, -1], [2, 0, -1], [-3, -1, -1]]}}, "run_times": ["r²SCAN relaxation, force constants and local modes, in VASP, in the small cell (80 atoms): 3,740 s on 16 vCPUs (AMD EPYC).", "HSE06 relaxation and displacements, in VASP, in the small cell (80 atoms): 3,354 s on 32 vCPUs (AMD EPYC).", "PBEsol relaxation and displacements, in VASP, in the small cell (80 atoms): 604 s on 16 vCPUs (Intel Xeon).", "RPBE relaxation and displacements, in VASP, in the small cell (80 atoms): 770 s on 16 vCPUs (AMD EPYC).", "r²SCAN single point at another spin, in VASP, in the small cell (80 atoms): 547 s on 16 vCPUs (AMD EPYC)."]}